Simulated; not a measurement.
{"title": "H dissolved in Ta₅N₆, between its sites and at its vacancies", "series": ["H in conducting nitrides, at vacancies", "H in conducting nitrides, between the sites", "Light impurities in Ta₅N₆, at N vacancies", "Light impurities in Ta₅N₆, at Ta vacancies", "Light impurities in Ta₅N₆, between the sites"], "method": "Plane-wave PAW DFT in VASP 6.6.1, in a neutral periodic cell of the ideal crystal, of fixed size, with no spin–orbit coupling. The supercells have no spin, though PBEsol tested the guest's main structures for a moment. The learned potentials PET-MAD-S 1.6 and PET-OMat-S 1.0 proposed structures and shaped the optimiser's steps, and give none of the values. r²SCAN relaxed them with quicker settings: a coarse 2×2×1 k-mesh, a smearing of 0.2 eV, a cutoff of 400 eV, and softer PAW datasets, some with fewer semicore shells. Those also gave the guest's force constants, by central differences with the host held still. Its final energies are single points at 500 eV, with the recommended or harder datasets, on a 6×6×3 mesh in the coarse mesh's density (Harris's energy), extrapolated from a smearing of 0.1 eV to none. For those each structure was given any symmetry that it had within 0.1 Å, and stretched to those datasets' lattice, which was relaxed at 800 eV. r²SCAN+rVV10, PBEsol and RPBE gave single points at those structures on the coarse mesh, stretched to each one's own lattice (for r²SCAN+rVV10 only to first order, by the pressure), and take r²SCAN's correction for the mesh and its force constants. Each relaxed its own gases and elements.", "search": "Each potential relaxed the guest from starts all over the crystal and within 2.8 Å of each vacancy, and shook the lowest forms. Forms with a neighbour of another element in the vacancy, and the guest at that neighbour's site, were also sought. r²SCAN screened the unlike low ones by single points, and relaxed the likeliest. A lower form can be missed, and the guest meets no other defect or guest. Twenty random cases were searched again, harder and from another seed but with the same potentials. They gave no lower interstitial, and one trap that was 0.04 eV lower. ", "definitions": "A solution energy is that of putting one guest atom in the crystal, in the lowest form found, and is positive where that costs energy. It's static unless it has the zero-point energies, of the guest and the gas alone. At a vacancy the guest may take the empty site or lie beside it, and the removed atom joins its own pure element (N₂ gas; body-centred cubic Ta), so those energies are lower in a crystal that is poor in that element, and the sites are not for one equilibrium. A binding energy is that gained when an interstitial guest meets a vacancy that is already there. A solubility is the guests per host atom in equilibrium with 1 bar of each named gas, for an ideal gas and guests that don't meet. Above about −2 it only says how far the guest's activity must fall for the solution to be dilute, and any compound that the guest forms with the host would cap it. Values at a temperature count the guest's own harmonic vibrations and its equivalent places, but not the host's vibrations, expansion, melting or changes of phase, which can be worth a decade or two. A relaxation volume is the defect's swelling of the crystal at a fixed shape: the rise in the cell's pressure times its volume, over the bulk modulus for an even scaling of the perfect crystal. A free crystal's can differ much where the crystal is anisotropic or its atoms shift under pressure, and a small one even in sign. The strain energy is roughly what the even swelling would release, and hasn't been taken off.", "known_errors": "We found no sound measurement for this sort of guest and host, so these values are unchecked. In tests, a still finer mesh moved solution and binding energies by up to 0.07 eV (6%) in eight cases, harder datasets at 600 eV by up to 0.04 eV (1%) in six, and a self-consistent density moved five solution energies by up to 0.03 eV (1%). Seventeen metals' vacancies were within 3% of a second program's. The fine mesh's own correction can be 0.6 eV (20 to 60%), so the other methods, which borrow it, aren't wholly independent. The cell's size wasn't tested. Relaxation volumes come from the coarse mesh, and were up to 12% off for five interstitials, and probably about 20% for copper's vacancy, though one doubtful test gave 50%.", "doubts": ["Some of these results are doubtful; see the notes after them."], "host": {"name": "Ta₅N₆", "structure": "Nb₅N₆ type, with ordered metal vacancies", "space_group": "P6_3/mcm (193)", "r²SCAN lattice constants, Å": [5.192, 5.192, 10.434], "r²SCAN bulk modulus, under a uniform stretch with no relaxation, GPa": 341, "supercell": "176 sites, about 10 Å or more from their images", "formation energy, eV per atom": {"r²SCAN": -1.28, "r²SCAN+rVV10": -1.35, "PBEsol": -1.3, "RPBE": -0.93}, "r²SCAN mean Bader charges, e": {"Ta": 1.99, "N": -1.66}}, "forms": {"as an interstitial": {"solution energy, eV": {"from H₂ gas": {"static": {"r²SCAN": 0.61, "r²SCAN+rVV10": 0.56, "PBEsol": 0.67, "RPBE": 0.86}, "with zero-point energies": {"r²SCAN": 0.81, "r²SCAN+rVV10": 0.76, "PBEsol": 0.88, "RPBE": 1.06}}}, "agreement": "r²SCAN, r²SCAN+rVV10, PBEsol and RPBE put the static solution energy from H₂ gas from 0.56 to 0.86 eV, a spread of 49% of r²SCAN's value.", "log₁₀ of the solubility in this form": {"under H₂": {"100 °C": {"r²SCAN": -14.0, "r²SCAN+rVV10": -13.4, "PBEsol": -15.0, "RPBE": -17.4}, "400 °C": {"r²SCAN": -9.5, "r²SCAN+rVV10": -9.1, "PBEsol": -10.0, "RPBE": -11.4}, "800 °C": {"r²SCAN": -7.5, "r²SCAN+rVV10": -7.2, "PBEsol": -7.8, "RPBE": -8.6}}}, "r²SCAN's lowest form": {"form": "The guest lies 1.72 Å from the nearest site, which is one of N. Site with no atom of its own within 0.7 Å: N (1.7 Å from the guest). An atom of N (1.0 Å from the guest) lies off the sites, or shares one.", "guest's nearest atoms' distances, Å": {"N": [1.02]}, "guest's Bader charge, e": 0.43, "guest's Bader volume, Å³": 2.2, "quanta of the guest's vibrations, meV": [135, 137, 405], "relaxation volume, Å³": 1.9, "strain energy of the fixed cell, eV": 0.0, "atoms around the guest (x y z from it, Å)": "N -0.83 0.00 0.60; N 1.26 1.58 0.93; N 1.26 -1.58 0.93; N -0.58 1.56 -1.62; N -0.58 -1.56 -1.62; N 2.10 0.00 -1.60; Ta -2.27 1.39 -0.22; Ta -2.27 -1.39 -0.22; Ta -0.47 1.48 2.22; Ta -0.47 -1.48 2.22; Ta 2.03 0.00 2.28; Ta 0.32 3.02 -0.37; Ta 0.32 -3.02 -0.37; Ta -1.35 0.00 -2.95; Ta 2.94 1.52 -0.35; Ta 2.94 -1.52 -0.35; N -1.35 2.97 0.91; N -1.35 -2.97 0.91; N -3.08 0.00 -1.61; Ta 1.17 1.46 -2.96; Ta 1.17 -1.46 -2.96"}}, "at the N vacancy": {"lone vacancy's formation energy, eV": {"r²SCAN": 2.53, "r²SCAN+rVV10": 2.71, "PBEsol": 2.83, "RPBE": 1.98}, "solution energy, with the making of the vacancy, eV": {"from H₂ gas": {"static": {"r²SCAN": 2.01, "r²SCAN+rVV10": 2.14, "PBEsol": 2.23, "RPBE": 1.67}, "with zero-point energies": {"r²SCAN": 2.06, "r²SCAN+rVV10": 2.19, "PBEsol": 2.28, "RPBE": 1.73}}}, "binding energy, eV": {"static": {"r²SCAN": 1.12, "r²SCAN+rVV10": 1.13, "PBEsol": 1.28, "RPBE": 1.16}, "with zero-point energies": {"r²SCAN": 1.28, "r²SCAN+rVV10": 1.28, "PBEsol": 1.43, "RPBE": 1.31}}, "agreement": "r²SCAN, r²SCAN+rVV10, PBEsol and RPBE put the static binding energy from 1.12 to 1.28 eV, a spread of 14% of r²SCAN's value.", "log₁₀ of the vacancies per host atom that would trap half of the guests": {"100 °C": {"r²SCAN": -17.6, "r²SCAN+rVV10": -17.6, "PBEsol": -19.7, "RPBE": -18.1}, "400 °C": {"r²SCAN": -10.0, "r²SCAN+rVV10": -10.0, "PBEsol": -11.1, "RPBE": -10.2}, "800 °C": {"r²SCAN": -6.5, "r²SCAN+rVV10": -6.5, "PBEsol": -7.2, "RPBE": -6.7}}, "in r²SCAN": {"form": "The guest is on a site of N, 0.69 Å from its centre.", "guest's nearest atoms' distances, Å": {"Ta": [1.91, 1.91, 2.47, 2.47]}, "guest's Bader charge, e": -0.46, "guest's Bader volume, Å³": 5.5, "quanta of the guest's vibrations, meV": [67, 151, 151], "relaxation volume, Å³": -0.3, "strain energy of the fixed cell, eV": 0.0, "atoms around the guest (x y z from it, Å)": "Ta 1.21 1.35 -0.61; Ta 1.21 -1.35 -0.61; Ta -0.49 1.52 1.89; Ta -0.49 -1.52 1.89; N -0.43 1.56 -2.02; N -0.43 -1.56 -2.02; N -2.22 1.55 0.52; N -2.22 -1.55 0.52; Ta 2.22 0.00 1.78; N 2.08 0.00 -2.03; N 0.37 3.00 0.54; N 0.37 -3.00 0.54; N 0.47 0.00 3.10; Ta -1.29 2.98 -0.74; Ta -1.29 -2.98 -0.74; Ta 0.36 0.00 -3.35; N 3.01 1.56 0.51; N 3.01 -1.56 0.51"}}, "at the Ta vacancy": {"site": "Ta has 2 kinds of site, and its lowest vacancy found is on the Wyckoff site 4d with or without the guest.", "lone vacancy's formation energy, eV": {"r²SCAN": -0.21, "r²SCAN+rVV10": 0.01, "PBEsol": 0.86, "RPBE": -0.22}, "solution energy, with the making of the vacancy, eV": {"from H₂ gas": {"static": {"r²SCAN": 0.32, "r²SCAN+rVV10": 0.48, "PBEsol": 1.03, "RPBE": 0.38}, "with zero-point energies": {"r²SCAN": 0.48, "r²SCAN+rVV10": 0.63, "PBEsol": 1.19, "RPBE": 0.54}}}, "binding energy, eV": {"static": {"r²SCAN": 0.08, "r²SCAN+rVV10": 0.09, "PBEsol": 0.51, "RPBE": 0.27}, "with zero-point energies": {"r²SCAN": 0.13, "r²SCAN+rVV10": 0.14, "PBEsol": 0.55, "RPBE": 0.31}}, "agreement": "r²SCAN, r²SCAN+rVV10, PBEsol and RPBE put the static binding energy from 0.08 to 0.51 eV, a spread of 538% of r²SCAN's value.", "note": "The guest is hardly bound, or repelled, at the places tried near that vacancy, and one further off may bind it more.", "log₁₀ of the vacancies per host atom that would trap half of the guests": {"100 °C": {"r²SCAN": -2.8, "r²SCAN+rVV10": -2.9, "PBEsol": -8.5, "RPBE": -5.3}, "400 °C": {"r²SCAN": -2.1, "r²SCAN+rVV10": -2.1, "PBEsol": -5.2, "RPBE": -3.4}, "800 °C": {"r²SCAN": -1.8, "r²SCAN+rVV10": -1.8, "PBEsol": -3.7, "RPBE": -2.6}}, "in r²SCAN": {"form": "The guest lies 1.04 Å from the nearest site, which is one of N. Site with no atom of its own within 0.7 Å: Ta (1.5 Å from the guest).", "guest's nearest atoms' distances, Å": {"N": [1.04]}, "guest's Bader charge, e": 0.47, "guest's Bader volume, Å³": 2.2, "quanta of the guest's vibrations, meV": [88, 124, 376], "relaxation volume, Å³": -2.4, "strain energy of the fixed cell, eV": 0.0, "atoms around the guest (x y z from it, Å)": "N 0.33 0.52 0.84; N -0.56 -1.02 -1.71; Ta 1.06 2.04 -0.55; Ta -0.49 -1.03 2.20; N -2.22 -1.04 0.91; N -0.49 1.99 -1.74; Ta -1.42 -2.26 -0.42; N 0.29 -2.55 0.83; N 2.08 0.55 -1.68; Ta -0.59 2.01 2.14; Ta 2.06 0.43 2.18; Ta 0.35 0.44 -3.02; N -2.30 1.96 0.89; N 2.99 -1.01 0.83"}}}, "notes_on_the_results": {"doubts": ["In r²SCAN, vacancies of all its elements, in the crystal's own proportions, cost only 0.01 eV each. So the real crystal is probably full of them, and the ideal one may describe it poorly."]}, "run_times": ["a perfect crystal, relaxed in r²SCAN in VASP, 3 runs (1 to 22 atoms): 60 to 2,534 s each on 32 vCPUs (AMD EPYC).", "a perfect crystal, relaxed in PBEsol in VASP, 2 runs (1 to 22 atoms): 65 to 674 s each on 32 vCPUs (AMD EPYC, Intel Xeon).", "a perfect crystal, relaxed in RPBE in VASP, 2 runs (1 to 22 atoms): 53 to 767 s each on 32 vCPUs (AMD EPYC, Intel Xeon).", "a perfect crystal, relaxed in r²SCAN+rVV10 in VASP, 2 runs (1 to 22 atoms): 73 to 1,113 s each on 32 vCPUs (AMD EPYC).", "a reference gas, relaxed in r²SCAN in VASP, with its vibrations, 2 runs (2 atoms): 197 to 351 s each on 16 vCPUs (AMD EPYC).", "a reference gas, relaxed in PBEsol in VASP, with its vibrations, 2 runs (2 atoms): 131 to 195 s each on 16 vCPUs (AMD EPYC).", "a reference gas, relaxed in RPBE in VASP, with its vibrations, 2 runs (2 atoms): 90 to 185 s each on 16 vCPUs (AMD EPYC).", "a reference gas, relaxed in r²SCAN+rVV10 in VASP, with its vibrations, 2 runs (2 atoms): 550 to 1,448 s each on 16 vCPUs (AMD EPYC).", "single points in r²SCAN and r²SCAN+rVV10 in VASP, with Bader charges by critic2, and r²SCAN's levels on the fine mesh, 10 runs (175 to 177 atoms): 5,093 to 20,976 s each on 32 vCPUs (AMD EPYC, Intel Xeon).", "a PBEsol single point in VASP, on the coarse mesh, 10 runs (175 to 177 atoms): 847 to 1,597 s each on 16 vCPUs (AMD EPYC, Intel Xeon).", "a RPBE single point in VASP, on the coarse mesh, 10 runs (175 to 177 atoms): 958 to 1,591 s each on 16 vCPUs (AMD EPYC, Intel Xeon).", "a search for forms and paths with the learned potential PET-MAD-S 1.6, which only proposes structures (177 atoms): 3,494 s on 8 vCPUs (AMD EPYC).", "a search for forms and paths with the learned potential PET-OMat-S 1.0, which only proposes structures (177 atoms): 2,521 s on 8 vCPUs (AMD EPYC).", "the choice of the next runs, with any further paths from the learned potential PET-MAD-S 1.6, 5 runs: 2 to 3 s each on 4 vCPUs (AMD EPYC, Intel Xeon).", "a r²SCAN single point in VASP, to screen a proposed structure, 35 runs (175 to 177 atoms): 757 to 1,710 s each on 16 vCPUs (AMD EPYC, Intel Xeon).", "a r²SCAN relaxation in VASP, with the guest's force constants, 9 runs (176 to 177 atoms): 2,303 to 4,922 s each on 32 vCPUs (AMD EPYC, Intel Xeon).", "a r²SCAN search for a saddle in VASP, with the guest's force constants and a descent to its ends, 4 runs (177 atoms): 4,139 to 18,579 s each on 32 vCPUs (AMD EPYC).", "a r²SCAN search for a saddle in VASP, from an elastic band, with the guest's force constants and a descent to its ends (177 atoms): 10,274 s on 32 vCPUs (AMD EPYC).", "PBEsol single points in VASP, with and without spin, 4 runs (176 to 177 atoms): 1,817 to 2,830 s each on 16 vCPUs (AMD EPYC).", "a search for single sites' forms with the learned potential PET-MAD-S 1.6, which only proposes structures, 2 runs (175 atoms): 967 to 2,191 s each on 4 vCPUs (AMD EPYC).", "a search for single sites' forms with the learned potential PET-OMat-S 1.0, which only proposes structures, 2 runs (175 atoms): 556 to 1,292 s each on 4 vCPUs (AMD EPYC).", "a r²SCAN relaxation in VASP, 2 runs (175 atoms): 1,567 to 1,933 s each on 32 vCPUs (AMD EPYC, Intel Xeon).", "a search for the guest's forms at a vacancy with the learned potential PET-MAD-S 1.6, which only proposes structures, 4 runs (176 atoms): 372 to 734 s each on 8 vCPUs (AMD EPYC, Intel Xeon).", "a search for the guest's forms at a vacancy with the learned potential PET-OMat-S 1.0, which only proposes structures, 2 runs (176 atoms): 315 to 402 s each on 8 vCPUs (AMD EPYC)."]}